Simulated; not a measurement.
{"series": "Adsorption of the compounds MMe3 on GaN(10-10), with one OH on each top Ga and one H on each top N", "what_changes": "the central atom M", "about": "These values are gathered from the members' own records, and the series may have further members that aren't given here. A pair of members is compared in the methods that have both. The methods disagree on it if two put it in opposite orders, each by more than any stated margin, and it's otherwise too close to tell if one is within that margin. Signs are counted likewise. A percentage is null where the mean size is within the margin. Agreement between methods doesn't show that they're right.", "quantities": [{"quantity": "adsorption energy, in eV", "methods_and_checks": ["Plane-wave PAW DFT, with one adsorbate in a periodic slab's cell. A learned potential proposed the poses, r²SCAN+rVV10 relaxed the best, and the other functionals took its lowest structure, which they relaxed again on metals and left as it was elsewhere, so another form may be lower in them. Each value is for the lowest structure found in which the adsorbate stays whole, counted from the clean slab and the free adsorbate, and is negative for binding. A member that reacted in every start, or in effect in its lowest structure, is missing. Reactions weren't searched for and no barrier was calculated, so a member with no remark on a lower product may be only metastable too. Members can also differ in their cell, as each one's coverage shows, and unlike surfaces in their slab's thickness and in how fully they're ended."], "members": [{"member": "AlMe3", "note": "1.0 per nm²; Al bonded to the surface's O at 1.89 Å; counted from the monomer, though its vapour can be largely dimers; its class is unchecked against measurements", "r²SCAN+rVV10": -1.55, "rev-vdW-DF2": -1.29, "RPBE-D3": -1.22, "HSE06-D3": -1.56, "ωB97M-V": -1.51}, {"member": "GaMe3", "note": "1.0 per nm²; Ga bonded to the surface's O at 2.07 Å; its class is unchecked against measurements", "r²SCAN+rVV10": -1.05, "rev-vdW-DF2": -0.8, "RPBE-D3": -0.75, "HSE06-D3": -1.04, "ωB97M-V": -1.02}, {"member": "InMe3", "note": "1.0 per nm²; In bonded to the surface's O at 2.30 Å; the search also met a lower product of a reaction, at -1.40 eV in r²SCAN+rVV10; its class is unchecked against measurements", "r²SCAN+rVV10": -1.07, "rev-vdW-DF2": -0.82, "RPBE-D3": -0.76, "HSE06-D3": -1.07, "ωB97M-V": -1.04}], "agreement": {"margin": 0.05, "all methods": {"on_each_member's_sign": {"agree": 3, "disagree": 0}, "on_each_pair's_order": {"agree": 2, "disagree": 0, "too_close_to_tell": 1}}, "rev-vdW-DF2 against r²SCAN+rVV10": {"on_each_member's_sign": {"agree": 3, "disagree": 0}, "on_each_pair's_order": {"agree": 2, "disagree": 0, "too_close_to_tell": 1}, "mean_difference": 0.253, "mean_absolute_difference_as_percent_of_the_mean_size": 20.7, "mean_absolute_difference_in_changes_between_members_as_percent_of_their_mean_size": 2.0}, "RPBE-D3 against r²SCAN+rVV10": {"on_each_member's_sign": {"agree": 3, "disagree": 0}, "on_each_pair's_order": {"agree": 2, "disagree": 0, "too_close_to_tell": 1}, "mean_difference": 0.313, "mean_absolute_difference_as_percent_of_the_mean_size": 25.6, "mean_absolute_difference_in_changes_between_members_as_percent_of_their_mean_size": 6.0}, "HSE06-D3 against r²SCAN+rVV10": {"on_each_member's_sign": {"agree": 3, "disagree": 0}, "on_each_pair's_order": {"agree": 2, "disagree": 0, "too_close_to_tell": 1}, "mean_difference": 0.0, "mean_absolute_difference_as_percent_of_the_mean_size": 0.5, "mean_absolute_difference_in_changes_between_members_as_percent_of_their_mean_size": 4.0}, "ωB97M-V against r²SCAN+rVV10": {"on_each_member's_sign": {"agree": 3, "disagree": 0}, "on_each_pair's_order": {"agree": 2, "disagree": 0, "too_close_to_tell": 1}, "mean_difference": 0.0333, "mean_absolute_difference_as_percent_of_the_mean_size": 2.7, "mean_absolute_difference_in_changes_between_members_as_percent_of_their_mean_size": 2.0}}}]}